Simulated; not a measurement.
{"title": "Electromigration barriers: the Al vacancy in IrAl", "crystal": {"formula": "IrAl", "structure": "CsCl type", "space group": "Pm-3m (221)", "note": "A pair of far-apart vacancies, one of each element, forms for about nothing in this crystal. ", "r²SCAN conventional cell's edges in Å, and its angles": [2.994, 2.994, 2.994, 90.0, 90.0, 90.0]}, "method": "Plane-wave PAW DFT in our DFT code, in a periodic cell of 108 sites, at the perfect crystal's lattice at 0 K, with no spin–orbit coupling or zero-point energy. The learned potential PET-MAD proposed the starting structures, and gives none of the values. Structures and vibrations are r²SCAN's, without spin, with 0.25 eV of Gaussian smearing and k-points about 0.25 Å⁻¹ apart. Energies are single points on an interpolated mesh that is three times as fine, extrapolated from 0.15 eV of smearing to none, each with a search for lower electronic and magnetic states at 0.35 Å⁻¹. PBEsol and RPBE take those structures, scaled to their own volumes of the crystal. The smooth cutoff's middle is 570 eV in r²SCAN and 360 eV in the others. Each energy is corrected to zero pressure, by r²SCAN's stress and bulk modulus.", "lab_check": "This method missed its lab check. The main method differed from the measured values of 12 energies of vacancies' formation and migration by 12% on average; 5 elements' activation energies of self-diffusion by 3% on average; 5 elements' diffusion coefficients at high temperatures by a factor of 6.9 on average (all too low); 7 tracers' activation energies in compounds by 27% on average (5 too high); and 4 tracers' diffusion coefficients in compounds by a factor of 110 on average (all too low). Those are in Al, Co, Cu, Mo, MoSi2, Ni2Si, Ni3Al, NiAl, TiAl and W, and we found no firm value for Ru, Rh or Ir. Only the compounds' tracers were outside our limits. Compounds were taken as exactly stoichiometric, though a slight excess of one element can move their energies by more than these misses.", "our_tests": "In r²SCAN, in five or six crystals of high symmetry, cells of over twice the size moved 24 single defects' formation energies by 2% on average (0.13 eV at most), and 10 vacancies' barriers by 2% (0.08 eV). One of those cells' 9 searches for an interstitial missed its lowest form, by 0.2 eV. Denser k-points moved such energies by under 1% on average, and prefactors by up to threefold. A second search, on another potential, repeated 20 of 20 defects' barriers, and VASP's single points differed on 13 by under 1% on average (0.04 eV at most). A search can still miss a lower form or route. ", "about": "As this defect travels it carries 1 Al atom the other way. A migration barrier is the highest saddle of the lowest route found on which the defect advances without end, over the lowest form that has the same atoms, which needn't lie on that route. How much it carries depends on its number too, so the activation energy adds its formation energy, with atoms taken from or given to the bulk. That is an effective energy at 300 °C, with the chemical potentials that the bulk's single defects set at the exact composition. Rates are from classical harmonic transition-state theory, with the forms in equilibrium with each other, and are poor for barriers under about 0.15 eV. All methods use r²SCAN's vibrations of all the free atoms, in which any mode under 1.0 THz counts as that, but for a saddle's unstable one. Diffusion is that of a walk on the listed hops. A hop with no prefactor of its own takes that of r²SCAN's limiting one, and a form with no vibrations of its own takes the entropy of r²SCAN's lowest. The walk's count of parallel paths can be threefold off. The temperatures stand for a working chip, an accelerated test and the hottest step in making its wiring, at zero pressure. The current's force isn't calculated here. Lengths are in Å, volumes in Å³, charges in e and moments in μB. Bader charges are rough, and are left out where the program found their basins unstable.", "search": {"about": "The potential tried hops of near atoms of either element into an empty site, and of two in a chain where one alone fell back. The defect had to stay within about 5 Å across, with at most three further misplaced atoms or empty sites. It sought no saddle over 7 eV. r²SCAN screened the likely hops by single points, and refined the lowest routes by climbing-image elastic bands.", "on the potential": {"forms": 6, "elastic bands": 16}, "in r²SCAN": {"single points": 2, "relaxations": 1, "elastic bands": 1}}, "effective formation energy of its lowest form, eV": {"PBEsol": 0.12}, "supercell": [[8.9808, 8.9808, 0.0], [8.9808, 0.0, 8.9808], [8.9808, -8.9808, 0.0]], "perfect crystal, in r²SCAN": {"Al": {"mean Bader charge": 2.33, "mean Bader volume": 4.0}, "Ir": {"mean Bader charge": -2.33, "mean Bader volume": 22.9}}, "forms, with energies over each method's lowest": [{"form": 1, "energy, eV": {"r²SCAN": 0.0, "PBEsol": 0.0, "RPBE": 0.0}, "in r²SCAN": {"parts": [{"part": "Al vacancy", "neighbours": {"Ir": "8 at 2.60", "Al": "6 at 2.93"}, "neighbours in the perfect cell": {"Ir": "8 at 2.59", "Al": "6 at 2.99"}, "neighbours' mean Bader charges": {"Ir": -2.16, "Al": 2.3}}], "structure": {"elements, in order": "Al53Ir54", "positions": [[4.478, -1.4843, 1.4967], [4.4258, 1.497, 1.497], [13.4589, -7.484, 4.4782], [13.4591, -4.5026, 1.4969], [7.4964, -4.5028, 1.4966], [7.4827, -1.4981, 1.4966], [7.4829, -1.4978, 4.4913], [7.4806, 1.4968, 1.4968], [7.4827, 1.4968, 4.4916], [16.4771, -7.484, 7.4963], [7.4827, 4.4917, 1.4968], [16.4637, -4.4894, 4.4916], [16.4771, -1.4845, 1.4969], [10.4778, -4.5551, 1.4969], [10.4775, -4.5026, 4.4782], [10.4776, -1.5002, 1.4968], [10.4775, -1.498, 4.4916], [10.4777, -1.4844, 7.4963], [10.4775, 1.4968, 1.4967], [10.4776, 1.4967, 4.4936], [10.4779, 1.4969, 7.5485], [10.4775, 4.4939, 1.4967], [10.4776, 4.4916, 4.4916], [19.4585, -4.5027, 7.4963], [10.4776, 7.5488, 1.4967], [19.4585, -1.4847, 4.4784], [13.4539, -4.5076, 4.4734], [13.4722, -4.4895, 7.4831], [13.4724, -1.4981, 1.4968], [13.4721, -1.4979, 4.4915], [13.4539, -1.4795, 7.5013], [13.4745, 1.4967, 1.4968], [13.4725, 1.4969, 4.4915], [13.4592, 1.4969, 7.4961], [13.4724, 4.4916, 1.4967], [13.4722, 4.4914, 4.4911], [13.4541, 4.4733, 7.5011], [13.454, 7.5012, 4.4732], [22.453, -1.4978, 7.4829], [16.4821, -4.5079, 7.5014], [16.4819, -1.4798, 4.4735], [16.4637, -1.4979, 7.483], [16.5296, 1.4965, 1.497], [16.477, 1.4968, 4.4781], [16.4635, 1.4968, 7.4827], [16.482, 4.4733, 4.473], [16.4637, 4.4916, 7.4829], [16.482, 7.5013, 7.5012], [19.4584, -1.4982, 7.4828], [19.4583, 1.497, 4.4259], [19.4583, 1.4968, 7.4806], [19.4583, 4.4917, 7.4828], [22.4531, 1.4968, 7.4828], [-0.0039, -0.0038, -0.004], [2.9895, -3.0006, 0.0041], [2.9978, -0.0032, -0.0039], [2.9974, -0.004, 2.9977], [2.998, 2.9978, -0.0041], [5.9801, -5.9915, 0.0042], [5.9871, -2.9938, 0.0005], [5.9871, -2.9936, 2.993], [5.9944, 0.0041, 0.0041], [5.9943, 0.0041, 2.9895], [5.9872, 0.0005, 5.9872], [5.9945, 2.9895, 0.004], [5.9942, 2.9895, 2.9896], [5.9872, 5.9874, 0.0004], [8.9777, -5.9838, -0.0037], [8.9766, -5.9832, 2.9973], [8.9849, -2.9866, 0.0041], [8.9849, -2.9865, 2.9894], [8.9812, -2.9936, 5.9872], [8.9826, 0.0018, 0.0018], [8.9825, 0.0018, 2.9917], [8.9849, 0.0041, 5.98], [8.9826, 2.9919, 0.0018], [8.9825, 2.9918, 2.9918], [8.9849, 2.9893, 5.98], [8.985, 5.9802, 0.004], [8.9848, 5.98, 2.9895], [11.9783, -5.9833, 2.9977], [11.9701, -5.9913, 5.9944], [11.9703, -2.9865, 0.0041], [11.9703, -2.9865, 2.9896], [11.9739, -2.9936, 5.9873], [11.9726, 0.0017, 0.0019], [11.9726, 0.0018, 2.9918], [11.9703, 0.0041, 5.98], [11.9725, 2.9918, 0.0017], [11.9726, 2.9918, 2.9916], [11.9703, 2.9895, 5.9799], [11.9702, 5.9801, 2.9894], [11.9739, 5.9871, 5.9871], [14.968, -5.9877, 5.9873], [14.9679, -2.9937, 2.9932], [14.9679, -2.9937, 5.9873], [14.9609, 0.0042, 0.0042], [14.9609, 0.0039, 2.9896], [14.9678, 0.0005, 5.9871], [14.9609, 2.9894, 2.9893], [14.968, 2.9932, 5.987], [14.9679, 5.9872, 5.9871], [17.962, -2.9938, 5.9873], [17.9579, -0.0043, 2.9983], [17.9656, 0.0041, 5.9945], [17.9655, 2.9896, 5.9943], [20.9511, 0.004, 5.9944]]}}}], "hops, with energies likewise": [{"hop": 1, "from form": 1, "to form": 1, "moves": ["Al goes 2.86 Å along about ⟨100⟩, from Al's site to Al's site"], "saddle, eV": {"r²SCAN": 2.5, "PBEsol": 2.44, "RPBE": 2.21}, "r²SCAN Vineyard prefactor from form 1, THz": 4.0}], "directions": {"in any direction": {"the hops in one period of r²SCAN's route, each in some orientation and sense": [1], "limiting hop": {"r²SCAN": 1, "PBEsol": 1, "RPBE": 1}, "migration barrier, eV": {"r²SCAN": 2.5, "PBEsol": 2.44, "RPBE": 2.21, "spread": "0.28 eV, or 12% of their mean size"}, "activation energy, with its formation, eV": {"PBEsol": 2.55}, "r²SCAN migration volume": 7.6, "rates": {"r²SCAN unstable mode, i THz": 6.2, "r²SCAN Vineyard prefactor from form 1, in the fixed cell, THz": 4.0, "prefactor with thermal expansion, as used, THz": 150.0, "log10 of the passages over one such saddle each way, per second, over the number of defects in the lowest form": {"100 °C": {"r²SCAN": -19.6, "PBEsol": -18.8, "RPBE": -15.7, "spread": 3.9}, "300 °C": {"r²SCAN": -7.8, "PBEsol": -7.3, "RPBE": -5.3, "spread": 2.5}, "400 °C": {"r²SCAN": -4.5, "PBEsol": -4.1, "RPBE": -2.4, "spread": 2.1}}}, "log10 of the defect's own diffusion coefficient at 300 °C, in cm²/s": {"r²SCAN": -22.9, "PBEsol": -22.3, "RPBE": -20.4}, "limiting saddle, in r²SCAN": {"moving atoms": [{"element": "Al", "off the straight line": 0.0, "neighbours": {"Ir": "4 at 2.31"}, "Bader charge": 2.19, "Bader volume": 5.3}], "structure": {"elements, in order": "Al53Ir54", "positions": [[4.4944, -1.4622, 1.4968], [2.9936, 1.4968, 1.4969], [13.475, -7.484, 4.4554], [13.4752, -4.525, 1.4968], [7.5019, -4.5059, 1.4968], [7.4661, -1.4813, 1.4968], [7.471, -1.4764, 4.47], [7.403, 1.4968, 1.4968], [7.4661, 1.4968, 4.4749], [16.4827, -7.484, 7.4995], [7.4661, 4.4749, 1.4968], [16.4518, -4.5108, 4.47], [16.4827, -1.4813, 1.4968], [10.4736, -4.525, 1.4968], [10.4406, -4.4646, 4.5162], [10.476, -1.491, 1.4968], [10.4738, -1.4894, 4.483], [10.4407, -1.5226, 7.4583], [10.4716, 1.4968, 1.4968], [10.476, 1.4968, 4.4847], [10.4737, 1.4968, 7.519], [10.476, 4.4846, 1.4968], [10.4738, 4.483, 4.483], [19.4215, -4.4646, 7.4583], [10.4736, 7.5186, 1.4968], [19.4214, -1.5227, 4.5162], [13.5081, -4.4646, 4.5161], [13.475, -4.4978, 7.4913], [13.4728, -1.491, 1.4968], [13.475, -1.4894, 4.4831], [13.5081, -1.5226, 7.4583], [13.4772, 1.4968, 1.4968], [13.4728, 1.4968, 4.4847], [13.4751, 1.4968, 7.519], [13.4728, 4.4846, 1.4968], [13.475, 4.483, 4.4831], [13.5081, 4.5162, 7.4583], [13.5081, 7.4581, 4.5162], [22.4558, -1.4894, 7.4914], [16.4778, -4.5108, 7.5044], [16.4778, -1.4764, 4.47], [16.4518, -1.4764, 7.5044], [16.5458, 1.4968, 1.4968], [16.4827, 1.4968, 4.4749], [16.4469, 1.4968, 7.4995], [16.4778, 4.47, 4.47], [16.4518, 4.47, 7.5044], [16.4778, 7.5044, 7.5044], [19.4546, -1.4894, 7.4914], [19.4545, 1.4968, 4.4554], [19.4568, 1.4968, 7.4897], [19.4546, 4.483, 7.4914], [22.4536, 1.4968, 7.4897], [0.0047, -0.012, -0.0119], [2.9936, -3.0242, 0.0024], [2.9936, -0.1343, -0.1338], [2.9936, -0.1344, 3.1274], [2.9936, 3.1279, -0.1339], [5.9893, -5.9968, 0.0096], [5.9897, -3.0088, 0.0059], [5.9897, -3.0088, 2.9877], [5.9825, -0.012, -0.0119], [5.9825, -0.0119, 3.0055], [5.9897, 0.0059, 6.0024], [5.9825, 3.0055, -0.0119], [5.9824, 3.0055, 3.0055], [5.9897, 6.0024, 0.0059], [8.9855, -5.9753, -0.0119], [8.9855, -5.9753, 3.0055], [8.9783, -2.9784, 0.0059], [8.9783, -2.9784, 2.9877], [8.9638, -2.9936, 5.9872], [8.9787, 0.0096, 0.0095], [8.9787, 0.0096, 2.984], [8.9783, 0.0059, 5.972], [8.9787, 2.984, 0.0096], [8.9787, 2.984, 2.9841], [8.9783, 2.9877, 5.972], [8.9783, 5.972, 0.0059], [8.9783, 5.972, 2.9877], [11.9744, -5.8529, 3.1275], [11.9744, -5.9896, 6.0175], [11.9744, -2.963, 0.0024], [11.9744, -2.963, 2.9912], [11.9744, -2.9936, 5.9872], [11.9744, 0.0087, 0.0086], [11.9744, 0.0087, 2.985], [11.9744, 0.0024, 5.957], [11.9744, 2.9849, 0.0086], [11.9744, 2.9849, 2.985], [11.9744, 2.9912, 5.957], [11.9744, 5.9565, 2.9912], [11.9744, 5.9872, 5.9872], [14.9705, -5.9931, 6.0024], [14.9705, -2.9784, 2.9877], [14.985, -2.9936, 5.9872], [14.9701, 0.0096, 0.0096], [14.9701, 0.0096, 2.984], [14.9705, 0.0059, 5.972], [14.9701, 2.984, 2.9841], [14.9705, 2.9877, 5.972], [14.985, 5.9872, 5.9872], [17.9446, -2.9936, 5.9872], [17.9663, -0.0119, 3.0055], [17.9591, 0.0059, 6.0024], [17.9591, 2.9877, 6.0024], [20.9552, 0.0024, 6.0174]]}}}}, "for reference, copper's vacancy, calculated alike": {"migration barrier, eV": {"r²SCAN": 0.81, "PBEsol": 0.82, "RPBE": 0.69}, "activation energy, with its formation, eV": {"r²SCAN": 1.96, "PBEsol": 2.07, "RPBE": 1.68}}, "doubts": ["Some of these results are doubtful; see the notes after them."], "notes_on_the_results": {"doubts": ["In r²SCAN and RPBE one defect would take over 5% of the sites (stoichiometric) at some temperature up to 400 °C, so the dilute model gives no values there."]}, "run_times": ["r²SCAN relaxation of the crystal, and its stresses in each functional, in our DFT code (2 atoms): 17 s on 16 vCPUs (AMD EPYC).", "r²SCAN relaxation in our DFT code (108 atoms): 9 s on 16 vCPUs (AMD EPYC).", "r²SCAN single point, with a search for lower electronic states, in our DFT code, 3 runs (107 to 108 atoms): 24 to 27 s each on one H200.", "PBEsol single point, with a search for lower electronic states, in our DFT code, 3 runs (107 to 108 atoms): 12 to 13 s each on one H200.", "RPBE single point, with a search for lower electronic states, in our DFT code, 2 runs (107 to 108 atoms): 14 to 17 s each on one H200.", "r²SCAN vibrations in our DFT code, 3 runs (107 to 108 atoms): 11 to 83 s each on one H200.", "r²SCAN vibrations in our DFT code (108 atoms): 11 s on one H100.", "search for forms and paths on a learned potential (107 atoms): 310 s on 16 vCPUs (Intel Xeon).", "r²SCAN single points on proposed structures in our DFT code (107 atoms): 62 s on 16 vCPUs (AMD EPYC).", "r²SCAN relaxation in our DFT code (107 atoms): 8 s on one H200.", "r²SCAN climbing-image elastic band in our DFT code (107 atoms): 395 s on 16 vCPUs (AMD EPYC).", "RPBE single point, with a search for lower electronic states, in our DFT code (107 atoms): 14 s on one H100."]}